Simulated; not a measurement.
{"material": "P6₃/mmc Sc₂O₂S(0001) on P6₃/mmc MgMoN₂(0001)", "family": "junctions of semiconductors and insulators", "design": {"substrate": "MgMoN2", "film": "Sc2O2S", "fit": 1}, "method": "One abrupt interface between two stoichiometric slabs in vacuum, at 0 K, with the film strained to the substrate. Indices are on the axes of each space group's standard setting. Each crystal was relaxed beforehand in r²SCAN+rVV10 in VASP. The learned potential PET-MAD ranked its faces and endings, and with D3 chose the arrangement, and but for magnetic metals and some other magnets set the film's thinning and inner displacements and each slab's far face, which DFT holds as they are. r²SCAN+rVV10 in our DFT code (PAW, 480 eV, dipole correction) relaxed up to 6 Å on each side of the interface, and the same atoms of each slab alone, for up to three pairs of endings. The values are those of the pair with the highest work of separation less the cost of its two cuts, which is the potential's less what the bare slabs gain in DFT. Band edges are those of the unstrained bulk crystals in HSE06, plus any spin–orbit shift from r²SCAN in VASP, lined up by the atoms' potentials in each slab's middle, and followed to the interface along any field there.", "check_against_measurements": {"summary": "The valence offsets were compared with published measurements on 103 pairs, whatever face was measured, and the conduction offsets on 40, many of them derived from measured gaps. They were 0.91 and 0.93 eV off (root mean square). Half of the valence offsets were within 0.38 eV, but 19 missed by over 1 eV, and the worst by 3.9 eV. Sorted afterwards, those with a face that is said to be made neutral by a partly filled plane, or with a warning of a field, did no better than predicting no change, and those with a gap of over 6 eV were about 1.2 eV off. The work and the dipole are unchecked. About a fifth of the library was added after this comparison: most of its magnets, ordered alloys and semimetals, every crystal of over 24 atoms, and those with Pr, Nd or a noble gas.", "properties": {"valence offset": {"bar": "missed, with a mean error in a change of 0.92 eV, against a bar of 0.35 and 1.76 for predicting no change", "least_change_taken_as_resolved": "0.95 eV"}, "conduction offset": {"bar": "missed, with a mean error in a change of 0.70 eV, against a bar of 0.35 and 1.42 for predicting no change", "least_change_taken_as_resolved": "0.95 eV"}}}, "warnings": ["Nothing tests how far the two crystals would react in time, or whether this interface could be grown. Other faces, endings or oxygen contents can give very different values."], "caution": "Some of these results are doubtful; see the notes after them.", "substrate": {"formula": "MgMoN2", "space_group": "P6_3/mmc", "lattice_lengths_A": [2.906, 2.906, 10.504], "face": "(0001)", "cells_in_the_ending": 2, "outer_planes_before_relaxing": "Mg, N₂ at 1.3 Å, Mo₂ at 2.6 Å", "on_the_relaxed_bare_face": "each element's outermost atom lies at a depth of 0.0 Å for Mg, 1.1 Å for N and 2.4 Å for Mo", "hse06_gap_eV": 1.28, "r2scan_rvv10_gap_without_spin_orbit_coupling_eV": 0.87, "spin_orbit_coupling_included": true, "bare_ionisation_energy_eV": 3.22, "bare_electron_affinity_eV": 1.94}, "film": {"formula": "Sc2O2S", "space_group": "P6_3/mmc", "lattice_lengths_A": [3.527, 3.527, 12.538], "face": "(0001)", "cells_in_the_ending": 1, "outer_planes_before_relaxing": "O, Sc at 0.5 Å, S at 2.3 Å", "on_the_relaxed_bare_face": "each element's outermost atom lies at a depth of 0.0 Å for O, 0.6 Å for Sc and 2.5 Å for S", "note": "The lattice lengths are the unstrained crystal's, and the bare levels the strained film's.", "hse06_gap_eV": 3.24, "r2scan_rvv10_gap_without_spin_orbit_coupling_eV": 2.39, "spin_orbit_coupling_included": false, "bare_ionisation_energy_eV": 6.1, "bare_electron_affinity_eV": 2.86}, "fit": "3 cells of Sc₂O₂S(0001) on 4 of MgMoN₂(0001), with [01-10] along [1-210], in 29.3 Å² and 125 atoms; the film is strained by −4.9% and −4.9% in the plane and +4.2% along its normal", "values": {"valence_offset_eV": -3.13, "conduction_offset_eV": -1.17, "work_of_separation_J_per_m2": 0.92, "shortest_distance_across_A": 2.04, "interface_dipole_eV": -0.26, "alignment": "staggered (type II), with the lower conduction edge in Sc₂O₂S and the higher valence edge in MgMoN₂"}, "standard_errors": {"valence_offset_eV": 0.2, "conduction_offset_eV": 0.2, "interface_dipole_eV": 0.2}, "definitions": {"valence_offset_eV": "The film's valence edge less the substrate's.", "conduction_offset_eV": "The film's conduction edge less the substrate's.", "work_of_separation_J_per_m2": "The energy to part the interface into two relaxed slabs, with the film still strained.", "shortest_distance_across_A": "The shortest distance between an atom of the substrate and one of the film.", "interface_dipole_eV": "How far joining raises the film's levels against the substrate's, from where a common vacuum level puts them.", "standard_errors": "Rough allowances for tied endings, a field in a slab, charge in r²SCAN's bands or a semimetal's gap on the k-mesh. They aren't statistical, and leave out the method's own error."}, "search": ["the learned potential PET-MAD, with D3's dispersion, relaxed 32 placings, and has a work of separation of 1.82 J/m² for this one", "MgMoN₂(0001) is made neutral by a partly filled outer plane, and ends, before relaxing and in 2 cells of its face, in Mg, N₂ at 1.3 Å, Mo₂ at 2.6 Å", "Sc₂O₂S ends, before relaxing and in one cell of its face, in O, Sc at 0.5 Å, S at 2.3 Å"], "other_endings": [], "bonding": "shortest distance across 2.04 Å (O–Mg, the film's atom first); contacts within 1.17 times their covalent radii and 0.7 Å of both atoms' shortest: O–Mg 6.8 per nm² at 2.04–2.05 Å", "structure": {"cell_A": [[2.906, 5.034, 0.0], [-5.813, 0.0, 0.0], [0.0, 0.0, 60.48]], "symbols": "Mg N N Mo Mo N N Mg Mg N N Mo Mo N N Mg Mg N N Mo Mo N N Mg Mg N N Mo Mo N N Mg Mg N N Mo Mo N N Mg Mg N N Mo Mo N N Mg Mg N N Mo Mo N N Mg Mg N N Mo Mo N N Mg Mg N N Mo Mo N N Mg Mg N N Mo Mo N N Mg O Sc S Sc O O Sc S Sc O O Sc S Sc O O Sc S Sc O O Sc S Sc O O Sc S Sc O O Sc S Sc O O Sc S Sc O O Sc S Sc O", "substrate_atoms": 80, "positions_from_the_learned_potential_A": [[-2.9, 0.04, 7.36], [-1.45, 4.21, 8.53], [-2.9, 1.66, 8.6], [-1.45, 0.85, 9.84], [-2.91, 3.34, 9.77], [-1.45, 4.18, 11.08], [-2.91, 1.69, 11.12], [0.0, 5.03, 12.41], [-1.45, 2.52, 12.42], [-1.45, 0.84, 13.76], [-2.91, 3.36, 13.76], [-1.45, 4.19, 15.05], [-2.91, 1.68, 15.05], [-1.45, 0.84, 16.34], [-2.91, 3.36, 16.34], [-2.91, -0.0, 17.68], [-1.45, 2.52, 17.68], [-1.45, 4.19, 19.01], [-2.91, 1.68, 19.01], [-1.45, 0.84, 20.3], [-2.91, 3.36, 20.3], [-1.45, 4.19, 21.59], [-2.91, 1.68, 21.59], [-2.91, -0.0, 22.93], [-1.45, 2.52, 22.93], [-1.45, 0.84, 24.26], [-2.91, 3.36, 24.26], [-1.45, 4.19, 25.55], [-2.91, 1.68, 25.55], [-1.45, 0.84, 26.85], [-2.91, 3.36, 26.85], [-2.91, 0.01, 28.18], [-1.45, 2.51, 28.18], [-1.46, 4.21, 29.48], [-2.91, 1.67, 29.52], [-1.46, 0.83, 30.81], [-2.91, 3.37, 30.76], [-1.46, 4.15, 32.03], [-2.93, 1.7, 32.08], [-1.45, 2.44, 33.2], [0.0, 0.04, 7.36], [1.46, 4.21, 8.53], [0.0, 1.66, 8.6], [-4.36, 0.85, 9.84], [0.0, 3.34, 9.77], [1.45, 4.18, 11.08], [0.0, 1.69, 11.12], [-2.9, 5.03, 12.41], [1.45, 2.52, 12.42], [-4.36, 0.84, 13.76], [0.0, 3.36, 13.76], [1.45, 4.19, 15.05], [0.0, 1.68, 15.05], [-4.36, 0.84, 16.34], [0.0, 3.36, 16.34], [0.0, 0.0, 17.68], [1.45, 2.52, 17.68], [1.45, 4.19, 19.01], [0.0, 1.68, 19.01], [-4.36, 0.84, 20.3], [0.0, 3.36, 20.3], [1.45, 4.19, 21.59], [0.0, 1.68, 21.59], [0.0, 0.0, 22.93], [1.45, 2.52, 22.93], [-4.36, 0.84, 24.26], [0.0, 3.36, 24.26], [1.45, 4.19, 25.55], [0.0, 1.68, 25.55], [-4.36, 0.84, 26.85], [0.0, 3.36, 26.85], [-0.0, 0.01, 28.18], [-4.36, 2.51, 28.18], [1.45, 4.21, 29.48], [-0.0, 1.67, 29.52], [-4.36, 0.82, 30.83], [-0.0, 3.37, 30.76], [1.45, 4.21, 31.99], [0.02, 1.7, 32.08], [1.45, 2.64, 33.19], [-1.21, 5.03, 53.12], [2.67, 5.02, 52.47], [0.73, 1.67, 50.66], [2.67, 5.02, 48.83], [-1.21, 5.03, 48.25], [2.67, 5.03, 46.56], [-1.21, 5.03, 45.98], [0.73, 1.67, 44.15], [-1.21, 5.03, 42.32], [2.67, 5.03, 41.74], [-1.2, 5.03, 40.02], [2.67, 5.03, 39.57], [0.7, 1.64, 37.63], [2.67, 5.03, 35.74], [-1.19, 5.02, 35.21], [1.7, 3.35, 53.12], [-0.24, 3.35, 52.47], [0.73, 5.02, 50.66], [-0.24, 3.35, 48.83], [1.7, 3.35, 48.25], [-0.24, 3.35, 46.56], [1.7, 3.35, 45.98], [0.73, 5.03, 44.15], [1.7, 3.35, 42.32], [-0.24, 3.35, 41.74], [1.7, 3.35, 40.02], [-0.24, 3.34, 39.56], [0.79, 5.03, 37.63], [-0.25, 3.39, 36.01], [1.68, 3.24, 35.08], [-1.21, 1.67, 53.12], [-3.15, 1.67, 52.47], [-2.18, 3.34, 50.66], [-3.14, 1.67, 48.83], [-1.21, 1.67, 48.25], [-3.14, 1.67, 46.56], [-1.21, 1.67, 45.98], [-2.17, 3.35, 44.15], [-1.21, 1.67, 42.32], [-3.14, 1.67, 41.74], [-1.21, 1.67, 40.02], [-3.15, 1.67, 39.56], [-2.21, 3.37, 37.64], [-3.15, 1.63, 35.99], [-1.23, 1.78, 35.09]], "relaxed_positions_A": [[-2.9, 0.04, 7.36], [-1.45, 4.21, 8.53], [-2.9, 1.66, 8.6], [-1.45, 0.85, 9.84], [-2.91, 3.34, 9.77], [-1.45, 4.18, 11.08], [-2.91, 1.69, 11.12], [0.0, 5.03, 12.41], [-1.45, 2.52, 12.42], [-1.45, 0.84, 13.76], [-2.91, 3.36, 13.76], [-1.45, 4.19, 15.05], [-2.91, 1.68, 15.05], [-1.45, 0.84, 16.34], [-2.91, 3.36, 16.34], [-2.91, 0.0, 17.68], [-1.45, 2.52, 17.68], [-1.45, 4.19, 19.01], [-2.91, 1.68, 19.01], [-1.45, 0.84, 20.3], [-2.91, 3.36, 20.3], [-1.45, 4.19, 21.59], [-2.91, 1.68, 21.59], [-2.91, 0.0, 22.93], [-1.45, 2.52, 22.93], [-1.45, 0.84, 24.26], [-2.91, 3.36, 24.26], [-1.45, 4.19, 25.55], [-2.91, 1.68, 25.55], [-1.45, 0.84, 26.85], [-2.91, 3.36, 26.85], [-2.91, 0.0, 28.2], [-1.45, 2.51, 28.21], [-1.45, 4.2, 29.5], [-2.91, 1.66, 29.54], [-1.45, 0.82, 30.83], [-2.9, 3.37, 30.77], [-1.45, 4.15, 32.03], [-2.92, 1.69, 32.1], [-1.45, 2.45, 33.19], [0.0, 0.04, 7.36], [1.46, 4.21, 8.53], [0.0, 1.66, 8.6], [-4.36, 0.85, 9.84], [0.0, 3.34, 9.77], [1.45, 4.18, 11.08], [0.0, 1.69, 11.12], [-2.9, 5.03, 12.41], [1.45, 2.52, 12.42], [-4.36, 0.84, 13.76], [0.0, 3.36, 13.76], [1.45, 4.19, 15.05], [0.0, 1.68, 15.05], [-4.36, 0.84, 16.34], [0.0, 3.36, 16.34], [0.0, 0.0, 17.68], [1.45, 2.52, 17.68], [1.45, 4.19, 19.01], [0.0, 1.68, 19.01], [-4.36, 0.84, 20.3], [0.0, 3.36, 20.3], [1.45, 4.19, 21.59], [0.0, 1.68, 21.59], [0.0, 0.0, 22.93], [1.45, 2.52, 22.93], [-4.36, 0.84, 24.26], [0.0, 3.36, 24.26], [1.45, 4.19, 25.55], [0.0, 1.68, 25.55], [-4.36, 0.84, 26.85], [0.0, 3.36, 26.85], [0.0, 0.0, 28.2], [-4.36, 2.51, 28.21], [1.46, 4.21, 29.49], [0.01, 1.66, 29.53], [-4.35, 0.81, 30.85], [0.01, 3.37, 30.77], [1.46, 4.2, 32.0], [0.03, 1.69, 32.09], [1.46, 2.62, 33.18], [-1.23, 5.04, 53.2], [2.64, 5.04, 52.55], [0.71, 1.68, 50.74], [2.64, 5.04, 48.91], [-1.23, 5.04, 48.33], [2.64, 5.04, 46.64], [-1.23, 5.04, 46.06], [0.71, 1.69, 44.23], [-1.23, 5.04, 42.4], [2.64, 5.04, 41.82], [-1.23, 5.04, 40.11], [2.65, 5.04, 39.58], [0.68, 1.67, 37.7], [2.62, 5.05, 35.77], [-1.26, 5.04, 35.28], [1.67, 3.36, 53.2], [-0.26, 3.36, 52.55], [0.71, 5.04, 50.74], [-0.26, 3.36, 48.91], [1.68, 3.36, 48.33], [-0.26, 3.36, 46.64], [1.68, 3.36, 46.06], [0.71, 5.04, 44.23], [1.68, 3.36, 42.4], [-0.26, 3.36, 41.82], [1.68, 3.36, 40.11], [-0.26, 3.36, 39.58], [0.75, 5.04, 37.69], [-0.26, 3.41, 36.03], [1.66, 3.25, 35.11], [-1.23, 1.68, 53.2], [-3.17, 1.68, 52.55], [-2.2, 3.36, 50.74], [-3.17, 1.68, 48.91], [-1.23, 1.68, 48.33], [-3.17, 1.69, 46.64], [-1.23, 1.68, 46.06], [-2.2, 3.36, 44.23], [-1.23, 1.69, 42.4], [-3.17, 1.69, 41.82], [-1.23, 1.69, 40.11], [-3.16, 1.68, 39.58], [-2.23, 3.38, 37.7], [-3.16, 1.64, 36.0], [-1.25, 1.8, 35.12]], "largest_force_eV_per_A": 0.06}, "notes_on_the_results": {"warnings": ["Alone, the slab of MgMoN₂ has states deep in its gap, as a face that isn't fully reconstructed does. Its bare levels, the dipole and the work may therefore be far from a real surface's, and so may the line-up where the crystals hardly bond.", "The slab of Sc₂O₂S carries a field, by which its levels are put 0.15 eV lower at the interface than in its middle. The values are less sure for that.", "In the slab of Sc₂O₂S, the elements' potentials have shifted from the bulk's by amounts that differ by 0.57 eV, and their mean places its edges.", "In r²SCAN's narrower gaps the two crystals' bands overlap, so charge that passes between them may make the offsets too small."]}, "run_times": ["structure search with the learned potential PET-MAD and D3 (125 atoms): 164 s on 16 vCPUs (AMD EPYC).", "r²SCAN+rVV10 potentials and edges of a bulk crystal in our DFT code, 2 runs (8 to 10 atoms): 4 to 7 s each on 16 vCPUs (AMD EPYC, Intel Xeon).", "HSE06 band edges of a bulk crystal in our DFT code, 2 runs (8 to 10 atoms): 5 to 10 s each on 16 vCPUs (AMD EPYC).", "r²SCAN+rVV10 relaxation of a slab in our DFT code, 3 runs (45 to 125 atoms): 64 to 580 s each on 16 vCPUs (Intel Xeon).", "r²SCAN+rVV10 single point of a slab in our DFT code, 3 runs (45 to 125 atoms): 24 to 80 s each on 16 vCPUs (AMD EPYC, Intel Xeon)."]}